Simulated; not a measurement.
{"series": "Adsorption of O2 on rutile SnO₂(110)", "what_changes": "how the surface is ended", "about": "These values are gathered from the members' own records, and the series may have further members that aren't given here. A pair of members is compared in the methods that have both. The methods disagree on it if two put it in opposite orders, each by more than any stated margin, and it's otherwise too close to tell if one is within that margin. Signs are counted likewise. A percentage is null where the mean size is within the margin. Agreement between methods doesn't show that they're right.", "quantities": [{"quantity": "adsorption energy, in eV", "methods_and_checks": ["Plane-wave PAW DFT, with one adsorbate in a periodic slab's cell. A learned potential proposed the poses, r²SCAN+rVV10 relaxed the best, and the other functionals took its lowest structure, which they relaxed again on metals and left as it was elsewhere, so another form may be lower in them. Each value is for the lowest structure found in which the adsorbate stays whole, counted from the clean slab and the free adsorbate, and is negative for binding. A member that reacted in every start, or in effect in its lowest structure, is missing. Reactions weren't searched for and no barrier was calculated, so a member with no remark on a lower product may be only metastable too. Members can also differ in their cell, as each one's coverage shows, and unlike surfaces in their slab's thickness and in how fully they're ended."], "members": [{"member": "bare rutile SnO₂(110)", "note": "0.8 per nm²; O partly bonded to the surface's Sn at 2.55 Å; its class is unchecked against measurements", "r²SCAN+rVV10": -0.34, "rev-vdW-DF2": -0.23, "RPBE-D3": -0.13, "HSE06-D3": -0.23, "ωB97M-V": -0.31}, {"member": "fluorinated rutile SnO₂(110), with 4.7 terminal F and 4.7 bridging F per nm²", "note": "0.8 per nm²; no bond to the surface; its class is unchecked against measurements; its own record has a doubt", "r²SCAN+rVV10": -0.16, "rev-vdW-DF2": -0.15, "RPBE-D3": -0.12, "HSE06-D3": -0.11}, {"member": "hydroxylated rutile SnO₂(110), with 4.7 terminal OH and 4.7 bridging OH per nm²", "note": "0.8 per nm²; no bond to the surface; its class is unchecked against measurements", "r²SCAN+rVV10": -0.15, "rev-vdW-DF2": -0.1, "RPBE-D3": -0.1, "HSE06-D3": -0.12, "ωB97M-V": -0.14}], "agreement": {"margin": 0.05, "all methods": {"on_each_member's_sign": {"agree": 3, "disagree": 0}, "on_each_pair's_order": {"agree": 0, "disagree": 0, "too_close_to_tell": 3}}, "rev-vdW-DF2 against r²SCAN+rVV10": {"on_each_member's_sign": {"agree": 3, "disagree": 0}, "on_each_pair's_order": {"agree": 2, "disagree": 0, "too_close_to_tell": 1}, "mean_difference": 0.0567, "mean_absolute_difference_as_percent_of_the_mean_size": 26.2, "mean_absolute_difference_in_changes_between_members_as_percent_of_their_mean_size": 52.6}, "RPBE-D3 against r²SCAN+rVV10": {"on_each_member's_sign": {"agree": 3, "disagree": 0}, "on_each_pair's_order": {"agree": 0, "disagree": 0, "too_close_to_tell": 3}, "mean_difference": 0.1, "mean_absolute_difference_as_percent_of_the_mean_size": 46.2, "mean_absolute_difference_in_changes_between_members_as_percent_of_their_mean_size": 89.5}, "HSE06-D3 against r²SCAN+rVV10": {"on_each_member's_sign": {"agree": 3, "disagree": 0}, "on_each_pair's_order": {"agree": 2, "disagree": 0, "too_close_to_tell": 1}, "mean_difference": 0.0633, "mean_absolute_difference_as_percent_of_the_mean_size": 29.2, "mean_absolute_difference_in_changes_between_members_as_percent_of_their_mean_size": 42.1}, "ωB97M-V against r²SCAN+rVV10": {"on_each_member's_sign": {"agree": 2, "disagree": 0}, "on_each_pair's_order": {"agree": 1, "disagree": 0}, "mean_difference": 0.02, "mean_absolute_difference_as_percent_of_the_mean_size": 8.2, "mean_absolute_difference_in_changes_between_members_as_percent_of_their_mean_size": 10.5}}}]}